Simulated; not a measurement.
{"formula": "La3AlTiSe7", "space_group": "P6_3", "property": "orbital make-up of the electronic states", "method": {"name": "r²SCAN+rVV10, with Löwdin's projections of the states", "program": "our DFT code", "known_error": "In our tests on 61 crystals, our DFT code and VASP agreed within 0.05 eV on a centre and 1 point on a share nine times in ten, but another choice of orbitals often changes a share by 10 to 60% of itself, and typically moves a centre by 0.1 eV, or by 0.3 for an early metal's d and 0.7 for a metal's p."}, "notes": ["Our DFT code projects the states on free atoms' orbitals, made orthogonal by Löwdin's method, and our own script averages over energy, so counts and shares are approximate.", "A shell's centre is the mean energy of the middle 80% of its filled states, over all its element's atoms, and its marks are the means around their 10% and 90% points. Its count includes its share of the bonds, so a formally empty shell has one too.", "The shares of the highest filled and the lowest empty state are means over any states that are degenerate with them. Those within 0.3 eV can differ, since a flatter band nearby can outweigh that state.", "The rest of the states lies in shells that aren't named, such as most elements' outer s, or in no orbital, as between the atoms. Most metals' empty p shells aren't projected on, so their neighbours' counts and shares take in part of that weight.", "The d shell of La is wide enough to take in part of the neighbours' states, so its weight in the filled states can be too high.", "The f shell of La is empty in the free atom, so its count is mixed in from other states, and its weight in the filled states depends much on the projection.", "r²SCAN puts the empty f levels of La too low, so their share of the lowest empty states can be too high.", "These states are calculated without spin–orbit coupling, which would split Se 4p.", "The remaining notes are on the crystal's structure and ground state.", "r²SCAN+rVV10 can choose the wrong magnetic order, or give one to a crystal that really has none."], "caution": "The crystal's structure or ground state is in some doubt; see the notes after the results.", "structure": {"cell": {"a": 10.405, "c": 6.571}, "sites": [["La", "6c", 0.1603, 0.3776, 0], ["Al", "2b", "1/3", "2/3", 0.419], ["Ti", "2a", 0, 0, 0.3238], ["Se", "2b", "1/3", "2/3", 0.7788], ["Se", "6c", 0.0897, 0.5639, 0.2805], ["Se", "6c", 0.1016, 0.2351, 0.5757]], "relaxed_in": "r²SCAN+rVV10", "starting_structure": "a guess, made by putting other elements into another crystal's structure, and relaxing or resizing it with learned potentials"}, "values": {"filled_shells": {"La 5d": {"electrons_per_atom": 1.8, "centre_eV": null, "lower_mark_eV": null, "upper_mark_eV": -2.1}, "La 4f": {"electrons_per_atom": 0.2, "centre_eV": -2.59, "lower_mark_eV": -4.1, "upper_mark_eV": -0.8}, "Al 3p": {"electrons_per_atom": 1.6, "centre_eV": null, "lower_mark_eV": null, "upper_mark_eV": -2.9}, "Ti 3d": {"electrons_per_atom": 2.8, "centre_eV": -1.72, "lower_mark_eV": -5.4, "upper_mark_eV": -0.1}, "Se 4p": {"electrons_per_atom": 4.6, "centre_eV": -3.41, "lower_mark_eV": -5.1, "upper_mark_eV": -2.1}}, "shares_within_0.3_eV_of_the_valence_band_top_percent": {"Ti 3d": 72, "La 5d": 11, "Se 4p": 10, "La 4f": 4, "the rest": 3}, "shares_within_0.3_eV_of_the_conduction_band_bottom_percent": {"Ti 3d": 65, "Se 4p": 13, "La 5d": 12, "La 4f": 6, "the rest": 4}, "shares_of_the_highest_filled_state_percent": {"Ti 3d": 65, "Se 4p": 15, "La 5d": 12, "La 4f": 6, "the rest": 3}, "shares_of_the_lowest_empty_state_percent": {"Ti 3d": 66, "La 5d": 13, "Se 4p": 11, "La 4f": 6, "the rest": 4}, "other_spins_edge_below_the_valence_band_top_eV": 1.36, "other_spins_edge_above_the_conduction_band_bottom_eV": 0.36, "top_and_bottom_have_opposite_spins": false}, "ground_state": {"method": "r²SCAN+rVV10", "program": "our DFT code", "energy_above_hull_meV_per_atom": 0, "magnetic_order": "ferromagnetic", "kind_of_order_is_decided_in_this_method": false}, "notes_on_the_results": {"notes": ["Part of La 5d lies far down, among the s bands, which pull its lower mark down to −11.9 eV, and can pull its centre too, which comes out at −4.29 eV, so neither is given as a value.", "Part of Al 3p lies far down, among the s bands, which pull its lower mark down to −13.4 eV, and can pull its centre too, which comes out at −6.88 eV, so neither is given as a value.", "Energies are from the valence-band top, and states are counted down to −12 eV, or −17 for La 5d, Al 3p, Ti 3d and Se 4p. A shell may have gaps between its marks, so its centre is a mean and needn't be a level. Weight in a distant band can pull a mark far out, and the centre too.", "The remaining notes are on the crystal's structure and ground state.", "The crystal's relaxation began in space group P3 with 24 atoms in the primitive cell, and ended within 0.03 Å of the higher symmetry of space group P6_3.", "The magnetic order is undecided, since the lowest states are too close to rank with confidence.", "A distortion to a lower symmetry strains the crystal by up to 0.5% and shifts atoms by up to 0.05 Å, which is averaged out in the structure that is given.", "Calculated moments can open a gap as narrow as this crystal's in one that is really a metal, as r²SCAN's do in TaSe₂, though a real gap may also be wider."]}, "run_times": {"this_property": ["Our DFT code, r²SCAN+rVV10 single point with density of states (24 atoms, 80 k-points, 378-point k-mesh for the density of states, spin-polarised): 13 min on 16 vCPUs (AMD EPYC)."]}}